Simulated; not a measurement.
{"formula": "Ti3NbMn8", "space_group": "P3m1", "property": "orbital make-up of the electronic states", "method": {"name": "r²SCAN, with Löwdin's projections of the states", "program": "our DFT code", "known_error": "In our tests on 61 crystals, our DFT code and VASP agreed within 0.05 eV on a centre and 1 point on a share nine times in ten, but another choice of orbitals often changes a share by 10 to 60% of itself, and typically moves a centre by 0.1 eV, or by 0.3 for an early metal's d and 0.7 for a metal's p."}, "notes": ["Our DFT code projects the states on free atoms' orbitals, made orthogonal by Löwdin's method, and our own script averages over energy, so counts and shares are approximate.", "A shell's centre is the mean energy of the middle 80% of its filled states, over all its element's atoms, and its marks are the means around their 10% and 90% points. Its count includes its share of the bonds, so a formally empty shell has one too.", "Energies are from the Fermi level, and states are counted down to −12 eV, or −17 for Ti 3d and Nb 4d. A shell may have gaps between its marks, so its centre is a mean and needn't be a level. Weight in a distant band can pull a mark far out, and the centre too.", "Densities of states are of both spins, and are converged to about 5%, except beside narrow peaks and in dips. Those at the Fermi level are averaged over about 0.1 eV, so beside a steep edge they take in its tail.", "The rest of the states lies in shells that aren't named, such as most elements' outer s, or in no orbital, as between the atoms. Most metals' empty p shells aren't projected on, so their neighbours' counts and shares take in part of that weight.", "The remaining notes are on the crystal's structure and ground state.", "A non-collinear magnetic order, of which none was calculated, may be lower.", "r²SCAN can give a metal moments that are too large, or that the real one lacks, and can choose the wrong order."], "caution": "The crystal's structure or ground state is in some doubt; see the notes after the results.", "values": {"filled_shells": {"Ti 3d": {"electrons_per_atom": 2.9, "centre_eV": -1.54, "lower_mark_eV": -3.8, "upper_mark_eV": -0.4}, "Nb 4d": {"electrons_per_atom": 4.5, "centre_eV": -2.04, "lower_mark_eV": -4.2, "upper_mark_eV": -0.6}, "Mn 3d": {"electrons_per_atom": 5.7, "centre_eV": -2.8, "lower_mark_eV": -4.1, "upper_mark_eV": -0.9}}, "states_at_the_fermi_level_per_eV_per_atom": 0.52, "mean_states_per_eV_per_atom_in_ranges_from_the_fermi_level": {"−1.5 to 0 eV": 1.06, "−0.3 to 0 eV": 0.59, "0 to 0.3 eV": 0.66, "0 to 1.5 eV": 1.21}, "shares_at_the_fermi_level_percent": {"Mn 3d": 44, "Ti 3d": 28, "Nb 4d": 12, "the rest": 17}, "states_at_the_fermi_level_per_eV_per_atom_of_its_element": {"Ti 3d": 0.58, "Nb 4d": 0.72, "Mn 3d": 0.34}}, "structure": {"cell": {"a": 5.003, "c": 7.944}, "sites": [["Ti", "1a", 0, 0, 0], ["Ti", "1a", 0, 0, 0.3595], ["Ti", "1b", "1/3", "2/3", 0.4962], ["Nb", "1b", "1/3", "2/3", 0.8579], ["Mn", "1c", "2/3", "1/3", 0.4291], ["Mn", "1c", "2/3", "1/3", 0.9293], ["Mn", "3d", 0.4948, 0.5052, 0.1796], ["Mn", "3d", 0.8386, 0.1614, 0.6776]], "relaxed_in": "r²SCAN", "starting_structure": "a guess, made by putting other elements into another crystal's structure, and relaxing or resizing it with learned potentials"}, "ground_state": {"method": "r²SCAN", "program": "our DFT code", "energy_above_hull_meV_per_atom": 0, "magnetic_order": "antiferromagnetic"}, "notes_on_the_results": {"notes": ["Within 1.5 eV of the Fermi level the density of states, per eV and atom and averaged over about 0.1 eV, is highest (1.61) at −0.90 eV. It stays above half of that from −1.48 to −0.38 eV. Within 1.5 eV of the Fermi level it is lowest (0.52) at the Fermi level.", "The remaining notes are on the crystal's structure and ground state.", "In its magnetic order, a distortion strains the crystal by up to 1.5% and shifts atoms by up to 0.10 Å, which is averaged out in the structure that is given."]}, "run_times": {"this_property": ["Our DFT code, r²SCAN single point with density of states (24 atoms, 140 k-points, 936-point k-mesh for the density of states, spin-polarised): 24 min on 16 vCPUs (AMD EPYC)."]}}